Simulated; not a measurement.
{"series": "Pairs of Al on a site of Mg with a defect on a site of Mg in rock-salt MgO, at the charge 0", "what_changes": "the partner", "about": "These values are gathered from the members' own records, and the series may have further members that aren't given here. A pair of members is compared in the methods that have both. The methods disagree on it if two put it in opposite orders, each by more than any stated margin, and it's otherwise too close to tell if one is within that margin. Signs are counted likewise. A percentage is null where the mean size is within the margin. Agreement between methods doesn't show that they're right.", "quantities": [{"quantity": "the relaxation volume, in Å³", "methods_and_checks": ["Plane-wave PAW DFT, from supercells' stresses, with each method on its own lattice. Against measurements, and as a share of their mean size, HSE06 missed the volumes of 12 dopants in Si, Ge, GaAs and diamond by 20% on average, the pressure shifts of 16 levels in Si, Ge, GaAs and InP by 19%, and the traceless dipoles of 6 defects in Si and diamond by 26%, with every clear sign right. Most of those levels' shifts are largely the band's own. No other host was checked, and so no oxide or nitride."], "members": [{"member": "Ga on a site of Mg", "HSE06": 9.9, "DD-r²SCAN": 9.9, "r²SCAN": 9.7}, {"member": "Li on a site of Mg", "HSE06": -4.8, "DD-r²SCAN": -4.7, "r²SCAN": -4.8, "HSEsol": -4.8}, {"member": "Na on a site of Mg", "HSE06": 0.6, "DD-r²SCAN": 0.4, "r²SCAN": 0.5}]}]}